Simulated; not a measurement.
{"formula": "Fr5Br4F", "space_group": "I4", "property": "orbital make-up of the electronic states", "method": {"name": "r²SCAN+rVV10, with Löwdin's projections of the states", "program": "our DFT code", "known_error": "In our tests on 61 crystals, our DFT code and VASP agreed within 0.05 eV on a centre and 1 point on a share nine times in ten, but another choice of orbitals often changes a share by 10 to 60% of itself, and typically moves a centre by 0.1 eV, or by 0.3 for an early metal's d and 0.7 for a metal's p."}, "notes": ["Our DFT code projects the states on free atoms' orbitals, made orthogonal by Löwdin's method, and our own script averages over energy, so counts and shares are approximate.", "A shell's centre is the mean energy of the middle 80% of its filled states, over all its element's atoms, and its marks are the means around their 10% and 90% points. Its count includes its share of the bonds, so a formally empty shell has one too.", "What a shell has below the lowest energy that is counted, as in the 2s bands of N, O and F, is left out, so its count can be short.", "Energies are from the valence-band top, and states are counted down to −12 eV. A shell may have gaps between its marks, so its centre is a mean and needn't be a level. Weight in a distant band can pull a mark far out, and the centre too.", "The shares of the highest filled and the lowest empty state are means over any states that are degenerate with them. Those within 0.3 eV can differ, since a flatter band nearby can outweigh that state.", "These states are calculated without spin–orbit coupling, which would split Br 4p.", "The remaining notes are on the crystal's structure and ground state.", "Nearly all the compounds of Fr from which the hull is built are copies of like elements' compounds, so a missing competing phase is likelier than usual.", "The gap of a halide in r²SCAN+rVV10 is typically 25 to 35% too narrow, by our tests.", "With spin–orbit coupling a gap in r²SCAN+rVV10 is usually too narrow, so it needn't be nearer the real one than the gap without."], "caution": "Some of these results are doubtful; see the notes after them.", "values": {"filled_shells": {"Br 4p": {"electrons_per_atom": 5.8, "centre_eV": -0.33, "lower_mark_eV": -0.8, "upper_mark_eV": -0.1}, "F 2p": {"electrons_per_atom": 5.8, "centre_eV": -1.07, "lower_mark_eV": -1.5, "upper_mark_eV": -0.8}}, "shares_within_0.3_eV_of_the_valence_band_top_percent": {"Br 4p": 94, "F 2p": 1, "the rest": 6}, "shares_within_0.3_eV_of_the_conduction_band_bottom_percent": {"Br 4p": 2, "the rest": 98}, "shares_of_the_highest_filled_state_percent": {"Br 4p": 95, "the rest": 5}, "shares_of_the_lowest_empty_state_percent": {"the rest": 100}}, "structure": {"cell": {"a": 11.153, "c": 7.262}, "sites": [["Fr", "2a", 0, 0, 0], ["Fr", "8c", 0.0909, 0.2641, 0.4458], ["Br", "8c", 0.0845, 0.3056, 0.9431], ["F", "2a", 0, 0, 0.4046]], "relaxed_in": "r²SCAN+rVV10", "starting_structure": "a guess, made by putting other elements into another crystal's structure, with its cell estimated from like compounds, by learned potentials and a fit to DFT's volumes"}, "ground_state": {"method": "r²SCAN+rVV10", "program": "our DFT code", "energy_above_hull_meV_per_atom": 77, "magnetic_order": "none"}, "notes_on_the_results": {"notes": ["The rest of the states lies in shells that aren't named, such as most elements' outer s, or in no orbital, as between the atoms. At the conduction-band bottom it is so large that the named shells are a poor description. Most metals' empty p shells aren't projected on, so their neighbours' counts and shares take in part of that weight."]}, "run_times": {"this_property": ["Our DFT code, r²SCAN+rVV10 single point with density of states (10 atoms, 4×4×4 k-mesh, 9×9×9 k-mesh for the density of states): 44 s on 16 vCPUs (AMD EPYC)."]}}